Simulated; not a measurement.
{"formula": "Zr3Pt12Ga", "space_group": "P4/mmm", "property": "orbital make-up of the electronic states", "method": {"name": "r²SCAN, with Löwdin's projections of the states", "program": "our DFT code", "known_error": "In our tests on 61 crystals, our DFT code and VASP agreed within 0.05 eV on a centre and 1 point on a share nine times in ten, but another choice of orbitals often changes a share by 10 to 60% of itself, and typically moves a centre by 0.1 eV, or by 0.3 for an early metal's d and 0.7 for a metal's p."}, "notes": ["Our DFT code projects the states on free atoms' orbitals, made orthogonal by Löwdin's method, and our own script averages over energy, so counts and shares are approximate.", "A shell's centre is the mean energy of the middle 80% of its filled states, over all its element's atoms, and its marks are the means around their 10% and 90% points. Its count includes its share of the bonds, so a formally empty shell has one too.", "Energies are from the Fermi level, and states are counted down to −12 eV, or −17 for Zr 4d, Ga 4s and Ga 4p. A shell may have gaps between its marks, so its centre is a mean and needn't be a level. Weight in a distant band can pull a mark far out, and the centre too.", "Densities of states are of both spins, and are converged to about 5%, except beside narrow peaks and in dips. Those at the Fermi level are averaged over about 0.1 eV, so beside a steep edge they take in its tail.", "The rest of the states lies in shells that aren't named, such as most elements' outer s, or in no orbital, as between the atoms. Most metals' empty p shells aren't projected on, so their neighbours' counts and shares take in part of that weight.", "These states are calculated without spin–orbit coupling, which would split Pt 5d."], "values": {"filled_shells": {"Zr 4d": {"electrons_per_atom": 2.9, "centre_eV": -3.92, "lower_mark_eV": -6.4, "upper_mark_eV": -1.2}, "Pt 5d": {"electrons_per_atom": 9.0, "centre_eV": -3.67, "lower_mark_eV": -6.0, "upper_mark_eV": -1.3}, "Ga 4s": {"electrons_per_atom": 1.3, "centre_eV": -6.93, "lower_mark_eV": -9.7, "upper_mark_eV": -1.4}, "Ga 4p": {"electrons_per_atom": 2.1, "centre_eV": -4.96, "lower_mark_eV": -7.7, "upper_mark_eV": -1.5}}, "states_at_the_fermi_level_per_eV_per_atom": 0.29, "mean_states_per_eV_per_atom_in_ranges_from_the_fermi_level": {"−1.5 to 0 eV": 0.66, "−0.3 to 0 eV": 0.41, "0 to 0.3 eV": 0.18, "0 to 1.5 eV": 0.43}, "shares_at_the_fermi_level_percent": {"Pt 5d": 88, "Zr 4d": 4, "Ga 4p": 1, "the rest": 6}, "states_at_the_fermi_level_per_eV_per_atom_of_its_element": {"Zr 4d": 0.067, "Pt 5d": 0.34, "Ga 4s": 0.014, "Ga 4p": 0.057}}, "structure": {"cell": {"a": 4.003, "c": 15.914}, "sites": [["Zr", "1a", 0, 0, 0], ["Zr", "2g", 0, 0, 0.2555], ["Pt", "1c", 0.5, 0.5, 0], ["Pt", "1d", 0.5, 0.5, 0.5], ["Pt", "2h", 0.5, 0.5, 0.2528], ["Pt", "4i", 0, 0.5, 0.1265], ["Pt", "4i", 0, 0.5, 0.3785], ["Ga", "1b", 0, 0, 0.5]], "relaxed_in": "r²SCAN", "starting_structure": "a guess, made by putting other elements into a known structure and scaling its cell"}, "ground_state": {"method": "r²SCAN", "program": "our DFT code", "energy_above_hull_meV_per_atom": 1, "magnetic_order": "none"}, "notes_on_the_results": {"notes": ["Within 1.5 eV of the Fermi level the density of states, per eV and atom and averaged over about 0.1 eV, is highest (1.54) at +1.45 eV. Within 1.5 eV of the Fermi level it is lowest (0.049) at +0.40 eV."]}, "run_times": {"this_property": ["Our DFT code, r²SCAN single point with density of states (16 atoms, 243 k-points, 1,280-point k-mesh for the density of states): 39 s on 16 vCPUs (Intel Xeon)."]}}